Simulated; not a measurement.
{"material": "P2₁/m TaSe₃(10-1) on R-3m BaTiF₆(11-20)", "family": "metals on semiconductors and insulators", "design": {"substrate": "BaTiF6", "film": "TaSe3", "fit": 1}, "method": "One abrupt interface between two stoichiometric slabs in vacuum, at 0 K, with the film strained to the substrate. Indices are on the axes of each space group's standard setting. Each crystal was relaxed beforehand in r²SCAN+rVV10 in VASP. The learned potential PET-MAD ranked its faces and endings, and with D3 chose the arrangement, and but for magnetic metals and some other magnets set the film's thinning and inner displacements and each slab's far face, which DFT holds as they are. r²SCAN+rVV10 in our DFT code (PAW, 480 eV, dipole correction) relaxed up to 6 Å on each side of the interface, and the same atoms of each slab alone, for up to three pairs of endings. The values are those of the pair with the highest work of separation less the cost of its two cuts, which is the potential's less what the bare slabs gain in DFT. Band edges are those of the unstrained bulk crystals in HSE06, plus any spin–orbit shift from r²SCAN in VASP, lined up by the atoms' potentials in each slab's middle, and followed to the interface along any field there.", "check_against_measurements": {"summary": "The barriers were compared with published measurements on 249 pairs, whatever face was measured and with a pair's two barriers related by its measured gap, and were 0.45 eV off for electrons and 0.53 for holes (root mean square), with the largest misses on wide gaps. Their differences between two substrates under one metal beat predicting none, though for electrons only narrowly without the gaps of over 5 eV, but those between two metals on one substrate didn't: they were 0.44 eV off against 0.38, though 70% of those measured at 0.2 eV or more had the right sign. The works were compared with those of 62 pairs, mostly from liquid drops on ceramics or glass and then raised by 28% (the median by which the solid metals' calculated surface energies exceed their liquids' measured surface tensions), and were 0.76 J/m² too high on average, most of all on nitrides, SiC and diamond, and their differences were worse than predicting none (1.04 against 0.54 J/m²). The dipole is unchecked. Where two metals' barriers were calculated to differ by 0.65 eV or more, the measured difference was typically a third of that, so a ranking of metals is the calculation's, and may not hold in real contacts. The 25 electron barriers that were calculated at 0.6 eV or less, with 1.5 eV or more for holes, were 0.5 eV too low on average. About a fifth of the library was added after this comparison: most of its magnets, ordered alloys and semimetals, every crystal of over 24 atoms, and those with Pr, Nd or a noble gas. Eleven electron barriers with those metals, seven of them Cr's, were then 0.77 eV off, or 0.43 without Cr on BN, which was 2.2 eV too low. Three more were stopped unfinished.", "properties": {"electron barrier": {"bar": "missed, with an error in a change of substrate of 0.63 eV, against a bar of 0.40 and 1.31 for predicting no change", "least_change_taken_as_resolved": "0.65 eV"}, "hole barrier": {"bar": "missed, with an error in a change of substrate of 0.80 eV, against a bar of 0.40 and 1.71 for predicting no change", "least_change_taken_as_resolved": "0.8 eV"}}, "failed": {"a barrier's change between two metals on one substrate": "an error of 0.44 eV, against a bar of 0.40 and 0.38 for predicting no change", "work of separation": "an error in a change of 1.04 J/m², against a bar of 0.45 and 0.54 for predicting no change"}}, "known_limit": "Against measurements of liquid metals on crystals with a gap, this method's works of separation did worse than predicting no change. They are those of ideal, clean faces, and can be many times the measured ones, above all on diamond, SiC and nitrides.", "warnings": ["Nothing tests how far the two crystals would react in time, or whether this interface could be grown. Other faces, endings or oxygen contents can give very different values."], "substrate": {"formula": "BaTiF6", "space_group": "R-3m", "lattice_lengths_A": [7.346, 7.346, 7.177], "face": "(11-20)", "cells_in_the_ending": 1, "outer_planes_before_relaxing": "F₂, BaTiF₂ at 1.3 Å, F₂ at 2.6 Å", "on_the_relaxed_bare_face": "each element's outermost atom lies at a depth of 0.0 Å for F, 1.2 Å for Ti and 1.4 Å for Ba", "hse06_gap_eV": 6.64, "r2scan_rvv10_gap_without_spin_orbit_coupling_eV": 4.98, "spin_orbit_coupling_included": true, "bare_ionisation_energy_eV": 10.69, "bare_electron_affinity_eV": 4.05}, "film": {"formula": "TaSe3", "space_group": "P2_1/m", "lattice_lengths_A": [9.876, 3.516, 10.539], "face": "(10-1)", "cells_in_the_ending": 1, "outer_planes_before_relaxing": "Se, Se at 0.4 Å, Se at 1.1 Å, Ta at 1.7 Å", "on_the_relaxed_bare_face": "each element's outermost atom lies at a depth of 0.0 Å for Se and 1.7 Å for Ta", "note": "The lattice lengths are the unstrained crystal's, and the bare levels the strained film's.", "bare_work_function_eV": 5.24}, "fit": "2 cells of TaSe₃(10-1) on 3 of BaTiF₆(11-20), with [010] along [0001], in 91.3 Å² and 184 atoms; the film is strained by +4.2% and +2.1% in the plane and −2.1% along its normal", "values": {"electron_barrier_eV": 1.29, "hole_barrier_eV": 5.35, "work_of_separation_J_per_m2": 0.18, "shortest_distance_across_A": 2.92, "interface_dipole_eV": -0.1}, "standard_errors": {}, "definitions": {"electron_barrier_eV": "The substrate's conduction edge less the Fermi level.", "hole_barrier_eV": "The Fermi level less the substrate's valence edge.", "work_of_separation_J_per_m2": "The energy to part the interface into two relaxed slabs, with the film still strained.", "shortest_distance_across_A": "The shortest distance between an atom of the substrate and one of the film.", "interface_dipole_eV": "How far joining raises the film's levels against the substrate's, from where a common vacuum level puts them."}, "search": ["the learned potential PET-MAD, with D3's dispersion, relaxed 32 placings, and has a work of separation of 0.23 J/m² for this one", "BaTiF₆ ends, before relaxing and in one cell of its face, in F₂, BaTiF₂ at 1.3 Å, F₂ at 2.6 Å", "TaSe₃ ends, before relaxing and in one cell of its face, in Se, Se at 0.4 Å, Se at 1.1 Å, Ta at 1.7 Å"], "other_endings": [], "bonding": "shortest distance across 2.92 Å (Se–F, the film's atom first); contacts within 1.17 times their covalent radii and 0.7 Å of both atoms' shortest: none", "structure": {"cell_A": [[3.526, 6.251, 0.0], [-11.082, 6.251, 0.0], [0.0, 0.0, 48.0]], "symbols": "F F Ba Ti F F F F F F Ba Ti F F F F F F Ba Ti F F F F F F Ba Ti F F F F F F Ba Ti F F F F F F Ba Ti F F F F F F Ba Ti F F F F F F Ba Ti F F F F F F Ba Ti F F F F F F Ba Ti F F F F F F Ba Ti F F F F F F Ba Ti F F F F F F Ba Ti F F F F F F Ba Ti F F F F F F Ba Ti F F F F Se Se Se Ta Se Se Ta Se Se Ta Se Se Ta Se Se Se Se Se Se Ta Se Se Ta Se Se Ta Se Se Ta Se Se Se Se Se Se Ta Se Se Ta Se Se Ta Se Se Ta Se Se Se Se Se Se Ta Se Se Ta Se Se Ta Se Se Ta Se Se Se", "substrate_atoms": 120, "positions_from_the_learned_potential_A": [[-6.82, 3.91, 6.81], [-5.6, 8.59, 6.82], [-11.08, 6.25, 8.22], [-4.45, 9.38, 8.01], [-3.58, 7.69, 8.02], [-5.31, 11.06, 8.02], [-5.6, 8.74, 9.39], [-3.29, 10.01, 9.38], [-2.58, 6.87, 10.52], [-9.85, 5.63, 10.53], [-6.88, 9.38, 11.81], [-8.65, 6.25, 11.81], [-7.9, 4.53, 11.81], [-4.52, 7.97, 11.81], [-9.85, 5.63, 13.11], [-2.57, 6.87, 13.11], [-3.24, 9.99, 14.19], [-5.66, 8.76, 14.19], [-7.56, 12.5, 15.49], [-4.45, 9.38, 15.49], [-3.7, 7.66, 15.49], [-5.2, 11.1, 15.49], [-5.66, 8.76, 16.78], [-3.24, 9.99, 16.78], [-2.57, 6.87, 17.87], [-9.85, 5.63, 17.87], [-6.87, 9.36, 19.18], [-8.64, 6.23, 19.14], [-7.88, 4.53, 19.15], [-4.53, 7.95, 19.19], [-9.82, 5.59, 20.45], [-2.57, 6.88, 20.45], [-3.32, 10.06, 21.64], [-5.61, 8.77, 21.69], [-6.15, 6.28, 22.77], [-4.44, 9.41, 23.04], [-3.57, 7.72, 23.0], [-5.32, 11.08, 23.07], [-5.55, 8.62, 24.27], [-6.77, 3.94, 24.21], [-8.17, 10.16, 6.81], [0.61, 2.34, 6.82], [-1.34, 6.25, 8.22], [-9.32, 9.38, 8.01], [-8.45, 7.69, 8.02], [0.9, 4.81, 8.02], [0.62, 2.49, 9.39], [-8.16, 10.01, 9.38], [-7.45, 6.87, 10.52], [-0.11, 5.63, 10.53], [-0.67, 3.13, 11.81], [1.09, 6.25, 11.81], [1.84, 4.53, 11.81], [-9.39, 7.97, 11.81], [-0.12, 5.63, 13.11], [-7.44, 6.87, 13.11], [-8.11, 9.99, 14.19], [0.56, 2.51, 14.19], [-1.34, 6.25, 15.49], [-9.32, 9.38, 15.49], [-8.57, 7.66, 15.49], [1.02, 4.84, 15.49], [0.56, 2.51, 16.78], [-8.11, 9.99, 16.78], [-7.44, 6.87, 17.87], [-0.12, 5.63, 17.87], [-0.68, 3.11, 19.2], [1.09, 6.24, 19.13], [1.85, 4.54, 19.15], [-9.39, 7.94, 19.18], [-0.08, 5.6, 20.46], [-7.44, 6.85, 20.45], [-8.21, 10.05, 21.55], [0.63, 2.46, 21.56], [-11.07, 6.24, 22.68], [-9.31, 9.36, 22.91], [-8.37, 7.74, 22.94], [0.83, 4.74, 23.0], [0.66, 2.22, 24.11], [-8.18, 10.21, 24.12], [-1.96, 3.91, 6.81], [-0.74, 8.59, 6.82], [-6.21, 6.25, 8.22], [-3.1, 3.13, 8.01], [-2.24, 1.44, 8.02], [-3.97, 4.81, 8.02], [-4.25, 2.49, 9.39], [-1.95, 3.76, 9.38], [2.29, 6.87, 10.52], [-4.98, 5.63, 10.53], [-2.02, 9.38, 11.81], [-3.78, 6.25, 11.81], [-3.03, 4.53, 11.81], [0.35, 7.97, 11.81], [-4.98, 5.63, 13.11], [2.3, 6.87, 13.11], [-1.9, 3.74, 14.19], [-4.31, 2.51, 14.19], [-6.21, 6.25, 15.49], [-3.11, 3.13, 15.49], [-2.36, 1.41, 15.49], [-3.85, 4.84, 15.49], [-4.31, 2.51, 16.78], [-1.9, 3.74, 16.78], [2.3, 6.87, 17.87], [-4.98, 5.63, 17.87], [-2.01, 9.37, 19.22], [-3.77, 6.25, 19.13], [-3.02, 4.54, 19.19], [0.33, 7.95, 19.19], [-4.93, 5.61, 20.48], [2.29, 6.88, 20.44], [-1.96, 3.75, 21.68], [-4.27, 2.5, 21.7], [-1.36, 6.25, 22.71], [-3.09, 3.1, 23.06], [-2.23, 1.41, 22.99], [-3.94, 4.79, 23.08], [-0.69, 8.52, 24.26], [-1.93, 3.84, 24.28], [-2.32, 3.39, 41.19], [-4.41, 4.57, 40.77], [-6.9, 5.96, 40.0], [-3.98, 2.27, 39.46], [-1.56, 0.91, 39.1], [-9.3, 7.33, 39.0], [-8.57, 4.85, 38.31], [-5.96, 3.38, 37.96], [-2.69, 3.61, 37.59], [-0.1, 2.15, 37.21], [-10.46, 5.92, 36.49], [-7.09, 6.07, 36.45], [-4.69, 4.72, 36.07], [-1.79, 1.05, 35.53], [-4.24, 2.43, 34.79], [-2.83, 9.81, 34.36], [-8.36, 6.86, 33.2], [0.6, 1.73, 32.76], [-1.84, 3.11, 32.02], [-10.03, 5.7, 31.49], [-7.63, 4.35, 31.11], [-4.26, 4.48, 31.06], [-3.53, 2.02, 30.34], [-0.94, 0.57, 29.98], [-8.76, 7.04, 29.6], [-6.14, 5.56, 29.23], [-5.41, 3.09, 28.54], [-2.09, 3.26, 28.46], [0.32, 1.91, 28.1], [-7.82, 4.45, 27.57], [-10.33, 5.86, 26.79], [-1.33, 0.79, 26.36], [-0.55, 6.52, 41.19], [-2.65, 7.7, 40.77], [-5.14, 9.09, 40.0], [-2.21, 5.39, 39.46], [0.21, 4.03, 39.1], [-7.53, 10.45, 39.0], [-6.8, 7.98, 38.31], [-4.2, 6.5, 37.96], [-0.93, 6.73, 37.59], [1.66, 5.27, 37.21], [-8.69, 9.05, 36.49], [-5.33, 9.2, 36.45], [-2.93, 7.84, 36.07], [-0.03, 4.17, 35.53], [-2.48, 5.56, 34.79], [-4.59, 6.69, 34.36], [-6.6, 9.99, 33.2], [2.36, 4.86, 32.76], [-0.08, 6.24, 32.02], [-8.27, 8.83, 31.49], [-5.87, 7.47, 31.1], [-2.49, 7.61, 31.06], [-1.76, 5.14, 30.34], [0.81, 3.69, 29.98], [-6.99, 10.17, 29.6], [-4.38, 8.69, 29.23], [-3.64, 6.22, 28.56], [-0.32, 6.39, 28.46], [2.09, 5.04, 28.11], [-6.04, 7.55, 27.55], [-8.6, 8.99, 26.83], [0.44, 3.94, 26.42]], "relaxed_positions_A": [[-6.82, 3.91, 6.81], [-5.6, 8.59, 6.82], [-11.08, 6.25, 8.22], [-4.45, 9.38, 8.01], [-3.58, 7.69, 8.02], [-5.31, 11.06, 8.02], [-5.6, 8.74, 9.39], [-3.29, 10.01, 9.38], [-2.58, 6.87, 10.52], [-9.85, 5.63, 10.53], [-6.88, 9.38, 11.81], [-8.65, 6.25, 11.81], [-7.9, 4.53, 11.81], [-4.52, 7.97, 11.81], [-9.85, 5.63, 13.11], [-2.57, 6.87, 13.11], [-3.24, 9.99, 14.19], [-5.66, 8.76, 14.19], [-7.56, 12.5, 15.49], [-4.45, 9.38, 15.49], [-3.7, 7.66, 15.49], [-5.2, 11.1, 15.49], [-5.66, 8.76, 16.78], [-3.24, 9.99, 16.78], [-2.57, 6.87, 17.87], [-9.85, 5.63, 17.87], [-6.87, 9.37, 19.21], [-8.64, 6.24, 19.14], [-7.89, 4.53, 19.14], [-4.53, 7.95, 19.17], [-9.82, 5.61, 20.45], [-2.57, 6.87, 20.44], [-3.32, 10.04, 21.6], [-5.61, 8.77, 21.63], [-6.17, 6.26, 22.77], [-4.44, 9.4, 23.0], [-3.6, 7.7, 22.95], [-5.29, 11.09, 23.01], [-5.6, 8.63, 24.2], [-6.76, 3.91, 24.15], [-8.17, 10.16, 6.81], [0.61, 2.34, 6.82], [-1.34, 6.25, 8.22], [-9.32, 9.38, 8.01], [-8.45, 7.69, 8.02], [0.9, 4.81, 8.02], [0.62, 2.49, 9.39], [-8.16, 10.01, 9.38], [-7.45, 6.87, 10.52], [-0.11, 5.63, 10.53], [-0.67, 3.13, 11.81], [1.09, 6.25, 11.81], [1.84, 4.53, 11.81], [-9.39, 7.97, 11.81], [-0.12, 5.63, 13.11], [-7.44, 6.87, 13.11], [-8.11, 9.99, 14.19], [0.56, 2.51, 14.19], [-1.34, 6.25, 15.49], [-9.32, 9.38, 15.49], [-8.57, 7.66, 15.49], [1.02, 4.84, 15.49], [0.56, 2.51, 16.78], [-8.11, 9.99, 16.78], [-7.44, 6.87, 17.87], [-0.12, 5.63, 17.87], [-0.68, 3.12, 19.21], [1.09, 6.24, 19.14], [1.84, 4.53, 19.13], [-9.39, 7.95, 19.15], [-0.1, 5.61, 20.45], [-7.43, 6.86, 20.44], [-8.19, 10.04, 21.51], [0.63, 2.46, 21.52], [-11.08, 6.23, 22.74], [-9.31, 9.36, 22.88], [-8.39, 7.72, 22.89], [0.86, 4.76, 22.94], [0.62, 2.26, 24.05], [-8.14, 10.17, 24.06], [-1.96, 3.91, 6.81], [-0.74, 8.59, 6.82], [-6.21, 6.25, 8.22], [-3.1, 3.13, 8.01], [-2.24, 1.44, 8.02], [-3.97, 4.81, 8.02], [-4.25, 2.49, 9.39], [-1.95, 3.76, 9.38], [2.29, 6.87, 10.52], [-4.98, 5.63, 10.53], [-2.02, 9.38, 11.81], [-3.78, 6.25, 11.81], [-3.03, 4.53, 11.81], [0.35, 7.97, 11.81], [-4.98, 5.63, 13.11], [2.3, 6.87, 13.11], [-1.9, 3.74, 14.19], [-4.31, 2.51, 14.19], [-6.21, 6.25, 15.49], [-3.11, 3.13, 15.49], [-2.36, 1.41, 15.49], [-3.85, 4.84, 15.49], [-4.31, 2.51, 16.78], [-1.9, 3.74, 16.78], [2.3, 6.87, 17.87], [-4.98, 5.63, 17.87], [-2.02, 9.37, 19.25], [-3.77, 6.25, 19.14], [-3.03, 4.54, 19.16], [0.34, 7.95, 19.17], [-4.95, 5.62, 20.46], [2.3, 6.86, 20.44], [-1.96, 3.74, 21.62], [-4.28, 2.48, 21.63], [-1.36, 6.23, 22.75], [-3.1, 3.09, 23.01], [-2.25, 1.41, 22.93], [-3.94, 4.79, 22.99], [-0.72, 8.54, 24.19], [-1.93, 3.85, 24.19], [-2.33, 3.4, 41.17], [-4.42, 4.58, 40.74], [-6.91, 5.97, 39.97], [-3.98, 2.28, 39.44], [-1.57, 0.91, 39.08], [-9.31, 7.33, 38.98], [-8.58, 4.86, 38.29], [-5.97, 3.38, 37.93], [-2.7, 3.61, 37.56], [-0.11, 2.16, 37.19], [-10.47, 5.93, 36.47], [-7.1, 6.08, 36.42], [-4.7, 4.73, 36.05], [-1.8, 1.06, 35.51], [-4.25, 2.44, 34.77], [-2.84, 9.82, 34.34], [-8.37, 6.87, 33.17], [0.59, 1.74, 32.74], [-1.85, 3.12, 32.0], [-10.04, 5.71, 31.46], [-7.64, 4.36, 31.1], [-4.27, 4.5, 31.03], [-3.55, 2.03, 30.3], [-0.94, 0.57, 29.92], [-8.76, 7.05, 29.58], [-6.19, 5.59, 29.22], [-5.47, 3.12, 28.5], [-2.09, 3.27, 28.41], [0.34, 1.91, 28.03], [-7.87, 4.47, 27.49], [-10.25, 5.82, 26.79], [-1.36, 0.8, 26.36], [-0.56, 6.53, 41.17], [-2.66, 7.7, 40.74], [-5.15, 9.1, 39.97], [-2.22, 5.4, 39.44], [0.2, 4.04, 39.08], [-7.54, 10.46, 38.98], [-6.81, 7.98, 38.29], [-4.21, 6.51, 37.93], [-0.94, 6.74, 37.56], [1.65, 5.28, 37.19], [-8.7, 9.06, 36.47], [-5.34, 9.2, 36.42], [-2.94, 7.85, 36.05], [-0.04, 4.18, 35.51], [-2.49, 5.57, 34.77], [-4.6, 6.69, 34.34], [-6.61, 9.99, 33.17], [2.35, 4.87, 32.74], [-0.09, 6.24, 32.0], [-8.28, 8.84, 31.46], [-5.88, 7.48, 31.1], [-2.51, 7.63, 31.02], [-1.78, 5.15, 30.3], [0.82, 3.69, 29.94], [-6.99, 10.17, 29.58], [-4.43, 8.72, 29.21], [-3.71, 6.25, 28.5], [-0.33, 6.4, 28.41], [2.11, 5.02, 28.04], [-6.11, 7.6, 27.5], [-8.52, 8.95, 26.8], [0.4, 3.96, 26.42]], "largest_force_eV_per_A": 0.034}, "notes_on_the_results": {"warnings": ["Alone, the slab of BaTiF₆ carries a field, by which its bare levels were moved 0.12 eV."]}, "run_times": ["structure search with the learned potential PET-MAD and D3 (184 atoms): 556 s on 16 vCPUs (AMD EPYC).", "r²SCAN+rVV10 potentials and edges of a bulk crystal in our DFT code (8 atoms): 5 s on 16 vCPUs (AMD EPYC).", "HSE06 band edges of a bulk crystal in our DFT code (8 atoms): 7 s on 16 vCPUs (AMD EPYC).", "r²SCAN+rVV10 relaxation of a slab in our DFT code, 3 runs (64 to 184 atoms): 90 to 692 s each on 16 vCPUs (AMD EPYC).", "r²SCAN+rVV10 single point of a slab in our DFT code (184 atoms): 511 s on 60 vCPUs (AMD EPYC).", "r²SCAN+rVV10 single point of a slab in our DFT code, 2 runs (64 to 120 atoms): 71 to 175 s each on 16 vCPUs (AMD EPYC)."]}